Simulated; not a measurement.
{"formula": "FrCr5Te8", "space_group": "C2/m", "property": "plasma frequency and Fermi velocity", "method": {"name": "r²SCAN+rVV10", "program": "The DFT code and BoltzTraP2 26.3.1", "known_error": "In our tests on 28 metals, its plasma frequencies missed the measured ones by 13% in the median and were mostly too high, most of all in the magnets Fe and FeSn, at 1.7 and 2.6 times the measured."}, "notes": ["BoltzTraP2 interpolated the bands from 414 irreducible k-points. The sums over the Fermi surface are at 300 K, without spin–orbit coupling. The plasma frequency is Drude's, unscreened. All electrons are taken to have one mean free path λ, which isn't calculated. Correlations that make electrons heavier are left out.", "These are the figures of the magnetic order that is given, and can change much with that order.", "The remaining notes are on the crystal's structure and ground state.", "Nearly all the compounds of Fr from which the hull is built are copies of like elements' compounds, so a missing competing phase is likelier than usual.", "r²SCAN+rVV10 can give a metal moments that are too large, or that the real one lacks, and can choose the wrong order.", "r²SCAN's large moments on Cr made several metals' volumes over 5% too large in our tests."], "structure": {"cell": {"a": 20.507, "b": 3.999, "c": 9.754, "beta": 104.16}, "sites": [["Fr", "2a", 0, 0, 0], ["Cr", "2d", 0, 0.5, 0.5], ["Cr", "4i", 0.1604, 0, 0.4867], ["Cr", "4i", 0.2041, 0, 0.8315], ["Te", "4i", 0.0736, 0, 0.6575], ["Te", "4i", 0.2604, 0, 0.3413], ["Te", "4i", 0.3286, 0, 0.0082], ["Te", "4i", 0.4102, 0, 0.6661]], "relaxed_in": "r²SCAN+rVV10", "starting_structure": "a guess, made by putting other elements into another crystal's structure, with its cell estimated from like compounds, by learned potentials and a fit to DFT's volumes"}, "values": {"plasma_frequency_eV": 0.97, "rms_fermi_velocity_1e5_m_per_s": 2.14, "resistivity_times_mean_free_path_1e-16_ohm_m2": 121, "lowest_plasma_frequency_eV": 0.68, "highest_plasma_frequency_eV": 1.12, "resistivity_times_mean_free_path_along_best_axis_1e-16_ohm_m2": 92.4, "resistivity_times_mean_free_path_along_worst_axis_1e-16_ohm_m2": 240, "spin_polarisation_of_current_percent": 97}, "ground_state": {"method": "r²SCAN+rVV10", "program": "dft", "energy_above_hull_meV_per_atom": 0, "magnetic_order": "ferromagnetic"}, "notes_on_the_results": {"notes": ["The plasma frequency is 1.12 eV along b, 1.05 at 10° from [101] and 0.68 at 23° from c, with a root mean square of 0.97.", "The resistivity times λ is 92.4 × 10⁻¹⁶ Ω m² along b, 101 at 12° from [101] and 240 at 26° from c, with a harmonic mean of 121.", "The mean plasma frequency is 0.96 eV for the majority spin and 0.12 eV for the minority spin, which add in squares. In these sums the two spins have 0.21 and 0.00 states per eV and atom. With one relaxation time, the current's spin polarisation is 97%, in favour of the majority spin."]}, "run_times": {"this_property": ["r²SCAN+rVV10 single point with band energies, 5 runs (14 atoms, 320 k-points, spin-polarised): from 2.6 min (bands at 60 k-points) to 12 min (bands at 414 k-points) on 16 vCPUs (Intel Xeon), summing to 30 min.", "BoltzTraP2, band interpolation and Boltzmann transport, 3 runs (14 atoms, 10 bands): from 2 s (60 irreducible k-points) to 3 s (414 irreducible k-points) on 4 vCPUs (Intel Xeon), summing to 7 s.", "Together these used 8.1 vCPU-hours."]}}